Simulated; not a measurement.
{"title": "I dissolved in β-Ta, between its sites and at its vacancies", "series": ["I in elemental metals, at vacancies", "I in elemental metals, between the sites", "Light impurities in β-Ta, at vacancies", "Light impurities in β-Ta, between the sites"], "method": "Plane-wave PAW DFT in VASP 6.6.1, in a neutral periodic cell of the ideal crystal, of fixed size, with no spin–orbit coupling. The supercells have no spin, though PBEsol tested the guest's main structures for a moment. The learned potentials PET-OMat-S 1.0 and PET-MAD-S 1.6 proposed structures and shaped the optimiser's steps, and give none of the values. r²SCAN relaxed them with quicker settings: a coarse 2×2×2 k-mesh, a smearing of 0.2 eV, a cutoff of 400 eV, and softer PAW datasets, some with fewer semicore shells. Those also gave the guest's force constants, by central differences with the host held still. Its final energies are single points at 500 eV, with the recommended or harder datasets, on a 4×4×4 mesh in the coarse mesh's density (Harris's energy), extrapolated from a smearing of 0.1 eV to none. For those each structure was given any symmetry that it had within 0.1 Å, and stretched to those datasets' lattice, which was relaxed at 800 eV. r²SCAN+rVV10, PBEsol and RPBE gave single points at those structures on the coarse mesh, stretched to each one's own lattice (for r²SCAN+rVV10 only to first order, by the pressure), and take r²SCAN's correction for the mesh and its force constants. Each relaxed its own gases and elements.", "search": "Each potential relaxed the guest from starts all over the crystal and within 2.8 Å of each vacancy, and shook the lowest forms. r²SCAN screened the unlike low ones by single points, and relaxed the likeliest. A lower form can be missed, and the guest meets no other defect or guest. Twenty random cases were searched again, harder and from another seed but with the same potentials. They gave no lower interstitial, and one trap that was 0.04 eV lower. ", "definitions": "A solution energy is that of putting one guest atom in the crystal, in the lowest form found, and is positive where that costs energy. It's static unless it has the zero-point energies, of the guest and the gas alone. At a vacancy the guest may take the empty site or lie beside it, and the removed atom joins the host. A binding energy is that gained when an interstitial guest meets a vacancy that is already there. A solubility is the guests per host atom in equilibrium with 1 bar of each named gas, for an ideal gas and guests that don't meet. Above about −2 it only says how far the guest's activity must fall for the solution to be dilute, and any compound that the guest forms with the host would cap it. Values at a temperature count the guest's own harmonic vibrations and its equivalent places, but not the host's vibrations, expansion, melting or changes of phase, which can be worth a decade or two. A relaxation volume is the defect's swelling of the crystal at a fixed shape: the rise in the cell's pressure times its volume, over the bulk modulus for an even scaling of the perfect crystal. A free crystal's can differ much where the crystal is anisotropic or its atoms shift under pressure, and a small one even in sign. The strain energy is roughly what the even swelling would release, and hasn't been taken off.", "known_errors": "We found no sound measurement for this sort of guest and host, so these values are unchecked. In tests, a still finer mesh moved solution and binding energies by up to 0.07 eV (6%) in eight cases, harder datasets at 600 eV by up to 0.04 eV (1%) in six, and a self-consistent density moved five solution energies by up to 0.03 eV (1%). Seventeen metals' vacancies were within 3% of a second program's. The fine mesh's own correction can be 0.6 eV (20 to 60%), so the other methods, which borrow it, aren't wholly independent. The cell's size wasn't tested. Relaxation volumes come from the coarse mesh, and were up to 12% off for five interstitials, and probably about 20% for copper's vacancy, though one doubtful test gave 50%.", "host": {"name": "β-Ta", "structure": "σ type (the β phase)", "space_group": "P4_2/mnm (136)", "r²SCAN lattice constants, Å": [10.221, 10.221, 5.308], "r²SCAN bulk modulus, under a uniform stretch with no relaxation, GPa": 206, "supercell": "120 sites, about 14 Å or more from their images"}, "forms": {"as an interstitial": {"solution energy, eV": {"from I₂ gas": {"static": {"r²SCAN": 4.9, "r²SCAN+rVV10": 4.69, "PBEsol": 4.39, "RPBE": 5.2}, "with zero-point energies": {"r²SCAN": 4.93, "r²SCAN+rVV10": 4.71, "PBEsol": 4.42, "RPBE": 5.22}}, "from HI, leaving H₂": {"static": {"r²SCAN": 4.98, "r²SCAN+rVV10": 4.75, "PBEsol": 4.47, "RPBE": 5.23}, "with zero-point energies": {"r²SCAN": 5.01, "r²SCAN+rVV10": 4.78, "PBEsol": 4.5, "RPBE": 5.26}}}, "agreement": "r²SCAN, r²SCAN+rVV10, PBEsol and RPBE put the static solution energy from I₂ gas from 4.39 to 5.20 eV, a spread of 17% of r²SCAN's value.", "log₁₀ of the solubility in this form": {"under I₂": {"100 °C": {"r²SCAN": -72.4, "r²SCAN+rVV10": -69.5, "PBEsol": -65.4, "RPBE": -76.4}, "400 °C": {"r²SCAN": -42.7, "r²SCAN+rVV10": -41.1, "PBEsol": -38.8, "RPBE": -44.9}, "800 °C": {"r²SCAN": -28.8, "r²SCAN+rVV10": -27.8, "PBEsol": -26.4, "RPBE": -30.2}}, "under HI and H₂": {"100 °C": {"r²SCAN": -74.1, "r²SCAN+rVV10": -71.0, "PBEsol": -67.2, "RPBE": -77.6}, "400 °C": {"r²SCAN": -43.8, "r²SCAN+rVV10": -42.1, "PBEsol": -40.0, "RPBE": -45.8}, "800 °C": {"r²SCAN": -29.7, "r²SCAN+rVV10": -28.6, "PBEsol": -27.3, "RPBE": -30.9}}}, "r²SCAN's lowest form": {"form": "The guest lies 0.84 Å from the nearest site, which is one of Ta. Sites with no atom of their own within 0.7 Å: Ta (0.8 Å from the guest), Ta (3.5 Å from the guest). An atom of Ta (2.6 Å from the guest) lies off the sites, or shares one. An atom of Ta (4.0 Å from the guest) lies off the sites, or shares one.", "guest's nearest atoms' distances, Å": {"Ta": [2.62, 2.67, 2.67, 2.77, 2.8, 2.8, 2.93, 2.93, 2.97, 3.37]}, "guest's Bader charge, e": -1.12, "guest's Bader volume, Å³": 22.4, "quanta of the guest's vibrations, meV": [19, 23, 27], "relaxation volume, Å³": 26.5, "strain energy of the fixed cell, eV": 0.2, "atoms around the guest (x y z from it, Å)": "Ta -0.74 -0.74 2.40; Ta 1.08 -1.28 -2.08; Ta -1.28 1.08 -2.08; Ta 1.94 1.94 -0.46; Ta 2.52 -0.79 0.93; Ta -0.79 2.52 0.93; Ta 0.50 -2.76 0.85; Ta -2.76 0.50 0.85; Ta -2.06 -2.06 -0.55; Ta 1.79 1.79 2.22"}}, "at a vacancy": {"site": "Ta has 5 kinds of site, and its lowest vacancy found is on the Wyckoff site 8i with or without the guest.", "lone vacancy's formation energy, eV": {"r²SCAN": 3.2, "r²SCAN+rVV10": 3.3, "PBEsol": 3.07, "RPBE": 2.98}, "solution energy, with the making of the vacancy, eV": {"from I₂ gas": {"static": {"r²SCAN": 1.61, "r²SCAN+rVV10": 1.33, "PBEsol": 1.12, "RPBE": 2.05}, "with zero-point energies": {"r²SCAN": 1.63, "r²SCAN+rVV10": 1.35, "PBEsol": 1.14, "RPBE": 2.07}}, "from HI, leaving H₂": {"static": {"r²SCAN": 1.69, "r²SCAN+rVV10": 1.4, "PBEsol": 1.21, "RPBE": 2.09}, "with zero-point energies": {"r²SCAN": 1.71, "r²SCAN+rVV10": 1.41, "PBEsol": 1.22, "RPBE": 2.11}}}, "binding energy, eV": {"static": {"r²SCAN": 6.49, "r²SCAN+rVV10": 6.65, "PBEsol": 6.34, "RPBE": 6.12}, "with zero-point energies": {"r²SCAN": 6.5, "r²SCAN+rVV10": 6.66, "PBEsol": 6.35, "RPBE": 6.13}}, "agreement": "r²SCAN, r²SCAN+rVV10, PBEsol and RPBE put the static binding energy from 6.12 to 6.65 eV, a spread of 8% of r²SCAN's value.", "log₁₀ of the vacancies per host atom that would trap half of the guests": {"100 °C": {"r²SCAN": -88.4, "r²SCAN+rVV10": -90.6, "PBEsol": -86.3, "RPBE": -83.4}, "400 °C": {"r²SCAN": -49.3, "r²SCAN+rVV10": -50.5, "PBEsol": -48.2, "RPBE": -46.5}, "800 °C": {"r²SCAN": -31.2, "r²SCAN+rVV10": -32.0, "PBEsol": -30.5, "RPBE": -29.5}}, "log₁₀ of the solubility in this form, with vacancies in equilibrium": {"under I₂": {"100 °C": {"r²SCAN": -27.5, "r²SCAN+rVV10": -23.7, "PBEsol": -20.9, "RPBE": -33.5}, "400 °C": {"r²SCAN": -17.6, "r²SCAN+rVV10": -15.5, "PBEsol": -13.9, "RPBE": -20.9}, "800 °C": {"r²SCAN": -12.9, "r²SCAN+rVV10": -11.6, "PBEsol": -10.6, "RPBE": -15.0}}, "under HI and H₂": {"100 °C": {"r²SCAN": -29.2, "r²SCAN+rVV10": -25.2, "PBEsol": -22.7, "RPBE": -34.7}, "400 °C": {"r²SCAN": -18.8, "r²SCAN+rVV10": -16.5, "PBEsol": -15.1, "RPBE": -21.8}, "800 °C": {"r²SCAN": -13.8, "r²SCAN+rVV10": -12.4, "PBEsol": -11.5, "RPBE": -15.7}}}, "in r²SCAN": {"form": "The guest is on a site of Ta, 0.05 Å from its centre.", "guest's nearest atoms' distances, Å": {"Ta": [2.81, 2.86, 2.87, 2.89, 2.92, 2.92, 3.02, 3.02, 3.05, 3.05, 3.24, 3.24]}, "guest's Bader charge, e": -1.06, "guest's Bader volume, Å³": 23.6, "quanta of the guest's vibrations, meV": [12, 17, 21], "relaxation volume, Å³": 2.0, "strain energy of the fixed cell, eV": 0.0, "atoms around the guest (x y z from it, Å)": "Ta 0.67 -2.73 0.00; Ta -2.00 -2.04 0.00; Ta -0.65 2.79 0.00; Ta 2.01 2.08 0.00; Ta 0.31 1.09 2.70; Ta 0.31 1.09 -2.70; Ta -2.65 0.57 1.33; Ta -2.65 0.57 -1.33; Ta 2.59 -0.89 1.34; Ta 2.59 -0.89 -1.34; Ta -0.41 -1.68 2.74; Ta -0.41 -1.68 -2.74"}}}, "run_times": ["a perfect crystal, relaxed in r²SCAN in VASP, 3 runs (1 to 30 atoms): 60 to 4,807 s each on 32 vCPUs (AMD EPYC).", "a perfect crystal, relaxed in PBEsol in VASP, 2 runs (1 to 30 atoms): 65 to 2,966 s each on 32 vCPUs (AMD EPYC, Intel Xeon).", "a perfect crystal, relaxed in RPBE in VASP, 2 runs (1 to 30 atoms): 53 to 4,966 s each on 32 vCPUs (AMD EPYC, Intel Xeon).", "a perfect crystal, relaxed in r²SCAN+rVV10 in VASP, 2 runs (1 to 30 atoms): 73 to 3,848 s each on 32 vCPUs (AMD EPYC).", "a reference gas, relaxed in r²SCAN in VASP, with its vibrations, 3 runs (2 atoms): 191 to 381 s each on 16 vCPUs (AMD EPYC, Intel Xeon).", "a reference gas, relaxed in PBEsol in VASP, with its vibrations, 3 runs (2 atoms): 65 to 195 s each on 16 vCPUs (AMD EPYC).", "a reference gas, relaxed in RPBE in VASP, with its vibrations, 3 runs (2 atoms): 65 to 102 s each on 16 vCPUs (AMD EPYC).", "a reference gas, relaxed in r²SCAN+rVV10 in VASP, with its vibrations, 3 runs (2 atoms): 435 to 550 s each on 16 vCPUs (AMD EPYC, Intel Xeon).", "single points in r²SCAN and r²SCAN+rVV10 in VASP, with Bader charges by critic2, and r²SCAN's levels on the fine mesh, 9 runs (119 to 121 atoms): 6,000 to 17,172 s each on 32 vCPUs (AMD EPYC, Intel Xeon).", "a PBEsol single point in VASP, on the coarse mesh, 9 runs (119 to 121 atoms): 1,183 to 2,415 s each on 16 vCPUs (AMD EPYC, Intel Xeon).", "a RPBE single point in VASP, on the coarse mesh, 9 runs (119 to 121 atoms): 1,374 to 2,957 s each on 16 vCPUs (AMD EPYC, Intel Xeon).", "a search for forms and paths with the learned potential PET-OMat-S 1.0, which only proposes structures (121 atoms): 1,442 s on 8 vCPUs (AMD EPYC).", "a search for forms and paths with the learned potential PET-MAD-S 1.6, which only proposes structures (121 atoms): 3,208 s on 8 vCPUs (AMD EPYC).", "the choice of the next runs, with any further paths from the learned potential PET-OMat-S 1.0, 7 runs: 3 to 159 s each on 4 vCPUs (AMD EPYC, Intel Xeon).", "a r²SCAN single point in VASP, to screen a proposed structure, 79 runs (119 to 121 atoms): 1,088 to 5,331 s each on 16 vCPUs (AMD EPYC, Intel Xeon).", "a r²SCAN relaxation in VASP, with the guest's force constants, 2 runs (120 to 121 atoms): 5,730 to 6,739 s each on 32 vCPUs (AMD EPYC).", "a r²SCAN search for a saddle in VASP, with the guest's force constants and a descent to its ends, 9 runs (121 atoms): 7,357 to 36,704 s each on 32 vCPUs (AMD EPYC, Intel Xeon).", "a r²SCAN search for a saddle in VASP, from an elastic band, with the guest's force constants and a descent to its ends, 3 runs (121 atoms): 11,127 to 45,212 s each on 32 vCPUs (AMD EPYC, Intel Xeon).", "the choice of the next runs, with any further paths from the learned potential PET-OMat-S 1.0, 3 runs: 2 to 52 s each on 16 vCPUs (Intel Xeon 6975P-C, Intel Xeon Platinum 8488C).", "a learned potential's force constants, which shape the optimiser's steps (121 atoms): 25 s on 16 vCPUs (Intel Xeon 6975P-C).", "PBEsol single points in VASP, with and without spin, 3 runs (120 to 121 atoms): 3,168 to 5,404 s each on 16 vCPUs (AMD EPYC, Intel Xeon).", "a search for single sites' forms with the learned potential PET-MAD-S 1.6, which only proposes structures (119 atoms): 1,420 s on 4 vCPUs (AMD EPYC).", "a search for single sites' forms with the learned potential PET-OMat-S 1.0, which only proposes structures (119 atoms): 773 s on 4 vCPUs (AMD EPYC).", "a r²SCAN relaxation in VASP, 4 runs (119 atoms): 1,493 to 4,038 s each on 32 vCPUs (AMD EPYC, Intel Xeon).", "a search for the guest's forms at a vacancy with the learned potential PET-OMat-S 1.0, which only proposes structures (120 atoms): 403 s on 8 vCPUs (AMD EPYC).", "a search for the guest's forms at a vacancy with the learned potential PET-MAD-S 1.6, which only proposes structures (120 atoms): 1,175 s on 8 vCPUs (AMD EPYC)."]}